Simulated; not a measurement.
{"property": "segregation of a dopant, solute or vacancy to a planar fault", "host": "AlN", "host_structure": "wurtzite", "fault": "inversion domain boundary of the type IDB* on (1 0 -1 0)", "guest": "Ge on a site of N, at a charge of −1", "series": ["Guests on sites of N at the inversion domain boundary of the type IDB* on (1 0 -1 0) in wurtzite AlN"], "definition": "A segregation energy is that of the cell with the guest at a site, less that with it at the reference, 9.0 Å from the fault's middle. A negative one means that the fault binds the guest. The two elements change places across the boundary, and one side is shifted by c/2, so that as built no like atoms bond. The cell has a uniform background of opposite charge, and no free carriers. The record is for this charge alone, which needn't be the stable one.", "method": "r²SCAN, with plane waves and PAW, in a fixed periodic cell of 336 sites, in which the faults lie 19 Å apart and the guest 9.3 Å from its images. The learned potential PET-MAD, which knows no charge, relaxed 24 starts, with the guest or its neighbours pushed off each site. r²SCAN relaxed every atom, from each ideal site and from a form off it, shaken and without symmetry. The plane waves faded out smoothly about a cutoff of 510 eV, with Gaussian smearing of 0.01 eV, and energies are taken to zero width. The k-mesh was 2×2×1, shifted off Γ. The DFT code's search for lower electronic states ran on each final structure, and included magnetic ones. HSE06 and PBEsol repeated the main sites as single points on r²SCAN's structures, at 480 and 480 eV. The structures were scaled by 1.002 for PBEsol, which brings the pure host to that functional's own volume. There is no spin–orbit coupling, and no vibration or temperature. Neighbours are listed out to 2.30 Å, or to 1.22 times the nearest one's distance if that is more.", "known_errors": "No segregation energy has been checked against a measurement. Wider or longer cells moved ten guests' energies by 0.003 eV (3%) on average, and at most by 0.019. A search with about three times the starts, and harder shakes, changed one of 32 cases drawn at random by over 0.01 eV: an interstitial H, by 0.08. None of those guests had a lone pair.", "segregation_energy_on_the_site_nearest_the_fault's_middle_eV": {"r2SCAN": 0.01, "HSE06": 0.048, "PBEsol": 0.012}, "agreement": "A method is within 0.01 of zero, so the sign is unsure. They span 0.038, or 163% of their mean size.", "lowest_site_near_the_fault": {"height_ang": -4.5, "segregation_energy_eV": {"r2SCAN": -0.013, "HSE06": -0.013, "PBEsol": -0.012}}, "sites": [{"height_ang": -0.94, "segregation_energy_eV": {"r2SCAN": 0.01, "HSE06": 0.048, "PBEsol": 0.012}, "r2SCAN": {"without_the_guest": {"neighbours_ang": "2 Al at 1.871, 1 Al at 1.883, 1 Al at 1.921", "bader_charge_e": -2.5}, "neighbours_ang": "3 Al at 2.184, 1 Al at 2.312, 1 Al at 2.570", "move_off_the_site_ang": 0.29, "bader_charge_e": -2.88, "gap_on_a_mesh_that_misses_the_band_edges_eV": 2.68}}, {"height_ang": -1.81, "segregation_energy_eV": {"r2SCAN": 0.05, "HSE06": 0.053, "PBEsol": 0.059}, "r2SCAN": {"without_the_guest": {"neighbours_ang": "2 Al at 1.874, 2 Al at 1.892", "bader_charge_e": -2.51}, "neighbours_ang": "2 Al at 2.183, 1 Al at 2.211, 1 Al at 2.233", "move_off_the_site_ang": 0.05, "bader_charge_e": -2.84, "gap_on_a_mesh_that_misses_the_band_edges_eV": 2.76}}, {"height_ang": -3.6, "segregation_energy_eV": {"r2SCAN": 0.013}, "r2SCAN": {"without_the_guest": {"neighbours_ang": "2 Al at 1.887, 2 Al at 1.897", "bader_charge_e": -2.5}, "neighbours_ang": "2 Al at 2.195, 1 Al at 2.207, 1 Al at 2.240", "move_off_the_site_ang": 0.04, "bader_charge_e": -2.83, "gap_on_a_mesh_that_misses_the_band_edges_eV": 2.58}}, {"height_ang": -4.5, "segregation_energy_eV": {"r2SCAN": -0.013, "HSE06": -0.013, "PBEsol": -0.012}, "r2SCAN": {"without_the_guest": {"neighbours_ang": "3 Al at 1.888, 1 Al at 1.901", "bader_charge_e": -2.5}, "neighbours_ang": "2 Al at 2.194, 1 Al at 2.199, 1 Al at 2.241", "move_off_the_site_ang": 0.03, "bader_charge_e": -2.83, "gap_on_a_mesh_that_misses_the_band_edges_eV": 2.64}}, {"height_ang": -7.19, "segregation_energy_eV": {"r2SCAN": -0.002}, "r2SCAN": {"without_the_guest": {"neighbours_ang": "3 Al at 1.888, 1 Al at 1.900", "bader_charge_e": -2.5}, "neighbours_ang": "3 Al at 2.195, 1 Al at 2.240", "move_off_the_site_ang": 0.04, "bader_charge_e": -2.83, "gap_on_a_mesh_that_misses_the_band_edges_eV": 2.65}}, {"height_ang": 8.98, "role": "the reference", "stands_at_eV": 0.0, "r2SCAN": {"without_the_guest": {"neighbours_ang": "3 Al at 1.888, 1 Al at 1.900", "bader_charge_e": -2.5}, "neighbours_ang": "3 Al at 2.195, 1 Al at 2.240", "move_off_the_site_ang": 0.04, "bader_charge_e": -2.83, "gap_on_a_mesh_that_misses_the_band_edges_eV": 2.65}}], "clean_fault_r2SCAN": {"energy_mJ_per_m2": 245, "expansion_along_the_normal_ang": 0.029, "volume_for_each_site_ang3": 10.42}, "perfect_crystal_r2SCAN": {"space_group": "P6_3mc (186)", "unstrained_cell_to_which_the_indices_refer": {"a_ang": 3.107, "b_ang": 3.107, "c_ang": 4.979, "alpha": 90.0, "beta": 90.0, "gamma": 120.0}, "bulk_modulus_at_fixed_shape_and_sites_GPa": 211, "unstrained_gap_eV": 4.91}, "structures_r2SCAN": {"about": "The atoms are those nearest the guest, in Å from it, with z along the fault's normal.", "cell_ang": [[9.321, 0.0, 0.0], [0.0, 9.958, 0.0], [0.0, 0.0, 37.73]], "at_a_height_of_-0.94_ang": ["Ge 0.000 0.000 0.000", "Al -1.809 -0.442 -1.138", "Al 1.810 -0.442 -1.138", "Al 0.000 0.518 2.124", "Al 0.000 2.311 -0.050", "Al 0.000 -2.568 -0.102", "N -1.661 -2.335 -1.081", "N 1.661 -2.335 -1.081", "N 0.000 2.428 1.893", "N -3.185 0.276 -0.112", "N 3.185 0.276 -0.112", "N -1.605 -0.174 2.814", "N 1.606 -0.174 2.814", "N 0.000 -2.702 1.835", "N -1.618 0.254 -2.883", "N 1.618 0.254 -2.883", "N -1.570 2.839 -0.985", "N 1.570 2.839 -0.985"], "at_the_reference": ["Ge 0.000 0.000 0.000", "Al 1.775 0.710 1.077", "Al -1.775 0.710 1.077", "Al 0.000 0.715 -2.078", "Al 0.000 -2.240 0.024", "Al 0.000 2.901 0.021", "N 3.182 0.007 0.046", "N -3.182 0.007 0.046", "N 0.000 -2.623 -1.847", "N 1.605 -2.624 0.967", "N 0.000 2.607 -1.896", "N -1.605 -2.624 0.967", "N 1.598 0.014 -2.809", "N 1.637 2.604 0.992", "N -1.598 0.014 -2.809", "N -1.637 2.604 0.992", "N 1.623 0.012 2.833", "N -1.623 0.012 2.833"]}, "run_times": ["r²SCAN relaxation of the perfect crystal, in the DFT code (4 atoms): 10 s on 8 vCPUs (AMD EPYC).", "a search of a boundary's structures on the learned potential PET-MAD (56 atoms): 50 s on 16 vCPUs (AMD EPYC).", "r²SCAN relaxation of a fault, with single points of it and of the perfect crystal, in the DFT code (56 atoms): 285 s on 16 vCPUs (AMD EPYC).", "a search of a guest's sites and forms on the learned potential PET-MAD (336 atoms): 340 s on 16 vCPUs (AMD EPYC).", "r²SCAN runs of the wide cell without a guest, in the DFT code, 2 runs (336 atoms): 26 to 100 s each on 16 vCPUs (AMD EPYC, Intel Xeon).", "r²SCAN relaxation and single point of a guest at one site, in the DFT code, 12 runs (336 atoms): 327 to 1,276 s each on 16 vCPUs (AMD EPYC, Intel Xeon).", "HSE06 single points on r²SCAN's structures, in the DFT code (336 atoms): 4,317 s on 32 vCPUs (AMD EPYC 9755).", "PBEsol search for the perfect crystal's volume, in the DFT code (4 atoms): 4 s on 8 vCPUs (AMD EPYC).", "PBEsol single points on r²SCAN's structures, in the DFT code, 4 runs (336 atoms): 112 to 271 s each on 16 vCPUs (AMD EPYC, AMD EPYC 9755, Intel Xeon, Intel Xeon 6975P-C)."]}